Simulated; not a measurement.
{"series": "Covers on the 1.20 nm (110) film of CoAl (CsCl type)", "what_changes": "the element on its upper face, at 8.9 atoms per nm²", "about": "These values are gathered from the members' own records, and the series may have further members that aren't given here. A pair of members is compared in the methods that have both. The methods disagree on it if two put it in opposite orders, each by more than any stated margin, and it's otherwise too close to tell if one is within that margin. Signs are counted likewise. A percentage is null where the mean size is within the margin. Agreement between methods doesn't show that they're right.", "quantities": [{"quantity": "the change in the ballistic conductance along [001], in % of the bare film's", "methods_and_checks": ["Plane-wave DFT in VASP, for perfect, free-standing cuts through the crystal, relaxed in PBEsol, and scaled to each other method's lattice. The cover has one atom in each repeat of the bare film, or 8.9 per nm². It's perfectly ordered, so it changes the bands but scatters nothing. Its atoms lie 2.8 Å apart, in rows that are 4.0 Å apart and run at 0° to [001] and 90° to [1-10]. Sizes are nominal. The ballistic conductance counts the open channels at 300 K, and isn't a resistivity. It hasn't been checked against measurements."], "members": [{"member": "Cl", "note": "Cl atoms this close in their rows probably repel one another, so they bind more weakly than in a sparser cover, and their overlap may be much of the change in conductance.", "PBEsol": -12.0, "r²SCAN": -15.0, "RPBE": -14.0}, {"member": "F", "PBEsol": -11.0, "r²SCAN": -16.0, "RPBE": -13.0}, {"member": "H", "PBEsol": -16.0, "r²SCAN": -14.0, "RPBE": -17.0}, {"member": "N", "note": "In PBEsol the cover is unstable to its molecules at this coverage.", "PBEsol": -24.0, "r²SCAN": -34.0, "RPBE": -26.0}, {"member": "O", "PBEsol": 8.0, "r²SCAN": 0.0, "RPBE": 7.0}], "agreement": {"margin": 3.0, "all methods": {"on_each_member's_sign": {"agree": 4, "disagree": 0, "too_close_to_tell": 1}, "on_each_pair's_order": {"agree": 7, "disagree": 0, "too_close_to_tell": 3}}, "r²SCAN against PBEsol": {"on_each_member's_sign": {"agree": 4, "disagree": 0, "too_close_to_tell": 1}, "on_each_pair's_order": {"agree": 7, "disagree": 0, "too_close_to_tell": 3}, "mean_difference": -4.8, "mean_absolute_difference_as_percent_of_the_mean_size": 39.4, "mean_absolute_difference_in_changes_between_members_as_percent_of_their_mean_size": 42.0}, "RPBE against PBEsol": {"on_each_member's_sign": {"agree": 5, "disagree": 0}, "on_each_pair's_order": {"agree": 8, "disagree": 0, "too_close_to_tell": 2}, "mean_difference": -1.6, "mean_absolute_difference_as_percent_of_the_mean_size": 11.3, "mean_absolute_difference_in_changes_between_members_as_percent_of_their_mean_size": 4.3}}}, {"quantity": "the change in the ballistic conductance along [1-10], in % of the bare film's", "methods_and_checks": ["Plane-wave DFT in VASP, for perfect, free-standing cuts through the crystal, relaxed in PBEsol, and scaled to each other method's lattice. The cover has one atom in each repeat of the bare film, or 8.9 per nm². It's perfectly ordered, so it changes the bands but scatters nothing. Its atoms lie 2.8 Å apart, in rows that are 4.0 Å apart and run at 0° to [001] and 90° to [1-10]. Sizes are nominal. The ballistic conductance counts the open channels at 300 K, and isn't a resistivity. It hasn't been checked against measurements."], "members": [{"member": "Cl", "note": "Cl atoms this close in their rows probably repel one another, so they bind more weakly than in a sparser cover, and their overlap may be much of the change in conductance.", "PBEsol": -24.0, "r²SCAN": -21.0, "RPBE": -23.0}, {"member": "F", "PBEsol": -18.0, "r²SCAN": -16.0, "RPBE": -18.0}, {"member": "H", "PBEsol": 3.0, "r²SCAN": -2.0, "RPBE": 2.0}, {"member": "N", "note": "In PBEsol the cover is unstable to its molecules at this coverage.", "PBEsol": -32.0, "r²SCAN": -35.0, "RPBE": -32.0}, {"member": "O", "PBEsol": -30.0, "r²SCAN": -32.0, "RPBE": -30.0}], "agreement": {"margin": 3.0, "all methods": {"on_each_member's_sign": {"agree": 4, "disagree": 0, "too_close_to_tell": 1}, "on_each_pair's_order": {"agree": 9, "disagree": 0, "too_close_to_tell": 1}}, "r²SCAN against PBEsol": {"on_each_member's_sign": {"agree": 4, "disagree": 0, "too_close_to_tell": 1}, "on_each_pair's_order": {"agree": 9, "disagree": 0, "too_close_to_tell": 1}, "mean_difference": -1.0, "mean_absolute_difference_as_percent_of_the_mean_size": 14.0, "mean_absolute_difference_in_changes_between_members_as_percent_of_their_mean_size": 25.6}, "RPBE against PBEsol": {"on_each_member's_sign": {"agree": 4, "disagree": 0, "too_close_to_tell": 1}, "on_each_pair's_order": {"agree": 9, "disagree": 0, "too_close_to_tell": 1}, "mean_difference": 0.0, "mean_absolute_difference_as_percent_of_the_mean_size": 1.9, "mean_absolute_difference_in_changes_between_members_as_percent_of_their_mean_size": 4.9}}}]}